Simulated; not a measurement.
{"formula": "Sr4ScRh2O9", "space_group": "P321", "property": "magnetic ground state among collinear orders", "method": {"name": "r²SCAN", "program": "dft", "known_error": "On insulators without a U in our tests, it told rightly whether a magnet has a net moment or is an antiferromagnet in 124 of 135, missed measured ordered moments by 0.4 μB on average, and gave an order to 9 of 22 that really have none. Its competing phases and elements may have used any of our builds. Put on one zero, their energies agreed within 0.13 meV per atom in nine of ten, but about one magnetic run in fifty ended in another state."}, "notes": ["The moments are spins alone, and a site's is that within a sphere whose radius is about 0.4 of its atom's shortest bond. That holds only a third to three quarters of a 4d or 5d ion's spin.", "A label such as Rh1 counts that element's sites, in the structure's order."], "caution": "Some of these results are doubtful; see the notes after them.", "values": {"magnetic_order": "antiferromagnetic", "kind_of_order_is_decided_in_this_method": true, "net_moment_μB_per_formula_unit": 0.0, "site_moments_μB": {"Rh1": [0.31, -0.31], "Rh2": [0.35, -0.35], "Rh3": [0.25, -0.25], "O1": [0.04, -0.04], "O3": [0.03, -0.03]}, "list_of_orders": [{"order": "the ground state's order (spins opposed in all of the Rh2–Rh3 pairs at 5.46 Å and none of the Rh1–Rh2 pairs at 5.64 Å)", "energy_meV_per_magnetic_atom": -2.7}, {"order": "spins opposed in all of the Rh2–Rh3 pairs at 5.46 Å and 1/3 of the Rh1–Rh2 pairs at 5.64 Å", "energy_meV_per_magnetic_atom": -2.5}, {"order": "spins opposed in all of the Rh2–Rh3 pairs at 5.46 Å and 2/3 of the Rh1–Rh2 pairs at 5.64 Å", "energy_meV_per_magnetic_atom": -2.3}, {"order": "parallel spins", "energy_meV_per_magnetic_atom": 0}]}, "structure": {"cell": {"a": 9.689, "c": 8.038}, "sites": [["Sr", "3e", 0.3644, 0, 0], ["Sr", "3f", 0.3241, 0, 0.5], ["Sr", "6g", 0.03, 0.6958, 0.7505], ["Sc", "1a", 0, 0, 0], ["Sc", "2d", "1/3", "2/3", 0.2372], ["Rh", "2c", 0, 0, 0.3399], ["Rh", "2d", "1/3", "2/3", 0.5756], ["Rh", "2d", "1/3", "2/3", 0.8963], ["O", "3f", 0.8379, 0, 0.5], ["O", "6g", 0.0052, 0.1635, 0.1814], ["O", "6g", 0.1568, 0.5107, 0.7364], ["O", "6g", 0.1805, 0.684, 0.0542], ["O", "6g", 0.1879, 0.6888, 0.4177]], "relaxed_in": "r²SCAN", "starting_structure": "a guess, made by putting other elements into another crystal's structure, and relaxing or resizing it with learned potentials"}, "ground_state": {"method": "r²SCAN", "program": "dft", "energy_above_hull_meV_per_atom": 0}, "notes_on_the_results": {"notes": ["By their coarse meshes of k-points, the list's energies can be several meV off.", "Spins are parallel out to 2.58 Å, and opposed in all of the Rh2–Rh3 pairs at 5.46 Å and in all of the Rh1–Rh1 pairs at 5.46 Å.", "This is the lowest state found from 44 collinear starts. The list's distances and energies, per Rh, are from rougher runs with fewer k-points, on the structure relaxed from parallel spins. With the full k-points, and relaxed only where that promised a gain, this state lies 2.7 meV per Rh below parallel spins. Relaxing this order promised next to no gain, so its structure is the one to which the parallel start relaxed. The list leaves out further states, from −2.3 up.", "Without a U, the gap in r²SCAN of a compound with moments on an open d shell can be several times too narrow.", "The ground state leaves out spin–orbit coupling, which is strong on Rh, and can change or remove the moments, and with them the order and any gap."]}}